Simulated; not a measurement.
{"material": "amorphous Ge₂₅Sb₂₃S₅₂", "family": "chalcogenide glasses", "design": {"Ge": 25, "As": 0, "Sb": 23, "Si": 0, "Ga": 0, "chalcogens": {"S": 100}}, "nominal_atomic_percent": {"Ge": 25, "Sb": 23, "S": 52.0}, "method": "One small cell of this glass, which a learned potential quenched from the melt. r²SCAN-D3 in the DFT code relaxed the atoms without spin, in a cell whose volume the potential had set, and HSE06 was run on the result. A gap lies between a cell's highest filled and lowest empty levels at Γ. The gap without tail states leaves about four orbitals per hundred atoms out of each band. The formation energy is from the elements' crystals, with no correction. The quench is many orders of magnitude faster than any real melt's, and the glass has no hydrogen or pores, so a deposited film may be denser or lighter. This composition may crystallise or unmix when it is really melted. In tests r²SCAN-D3 lowered the potential's resting cells by 20 to 75 meV/atom, so the potential's structures are approximate.", "check_against_measurements": "None of these values has been checked against measurements.", "atoms_in_the_cell": {"Ge": 20, "S": 41, "Sb": 18}, "shows_crystalline_order": false, "formation_energy_ev_per_atom": -0.181, "r2scan_gap_ev": 0.671, "r2scan_gap_without_tail_states_ev": 1.624, "hse06_gap_ev": 0.984, "hse06_gap_without_tail_states_ev": 2.058, "relaxation": {"converged": true, "steps": 18, "energy_change_ev": -2.773, "largest_force_left_ev_per_angstrom": 0.046}, "structure_from_the_learned_potential": {"cubic_cell_side_angstrom": 12.929, "positions_angstrom": {"Ge": [[2.235, 2.374, 3.31], [3.504, 1.711, 6.313], [9.122, 10.735, 6.893], [11.025, 8.401, 10.231], [5.679, 10.932, 8.287], [0.778, 11.942, 9.801], [10.839, 0.837, 6.377], [12.756, 8.848, 8.405], [7.181, 0.625, 11.983], [3.673, 5.013, 5.667], [0.127, 4.453, 1.74], [8.853, 0.485, 9.005], [10.392, 0.424, 0.882], [5.796, 2.42, 3.351], [3.131, 5.97, 12.655], [9.258, 2.033, 2.46], [3.309, 8.842, 2.493], [1.607, 7.112, 8.28], [0.462, 8.579, 0.61], [3.805, 6.661, 9.326]], "S": [[4.023, 1.83, 2.096], [9.665, 5.777, 3.75], [0.387, 2.095, 2.068], [1.921, 0.928, 4.964], [0.935, 1.198, 9.343], [7.032, 11.538, 6.514], [4.381, 8.48, 10.545], [7.398, 0.882, 3.024], [8.662, 1.404, 7.024], [2.699, 10.556, 3.758], [2.236, 4.529, 3.778], [10.397, 1.683, 10.124], [1.557, 4.295, 12.861], [11.452, 11.663, 1.94], [6.313, 4.535, 2.957], [10.551, 2.376, 4.38], [1.992, 6.877, 6.003], [11.745, 8.282, 6.366], [7.452, 2.765, 12.557], [6.793, 0.749, 9.784], [1.325, 7.751, 11.535], [3.807, 9.627, 0.481], [0.278, 5.353, 8.833], [2.78, 11.56, 10.665], [2.761, 3.558, 7.303], [3.901, 12.884, 7.663], [0.377, 10.951, 7.848], [8.865, 12.218, 12.537], [5.284, 12.724, 12.748], [3.679, 4.898, 10.631], [9.429, 7.392, 8.972], [10.23, 4.62, 7.266], [5.544, 2.243, 5.564], [7.096, 6.297, 11.42], [11.405, 7.504, 0.913], [12.176, 11.374, 11.334], [1.566, 7.507, 2.263], [4.936, 7.566, 3.302], [10.322, 11.754, 5.316], [9.575, 11.308, 9.034], [10.918, 3.82, 12.815]], "Sb": [[0.515, 11.327, 0.552], [8.868, 4.018, 5.329], [12.493, 3.922, 6.673], [9.234, 8.051, 6.583], [6.237, 9.283, 4.598], [5.968, 10.674, 0.966], [3.34, 0.921, 9.894], [12.358, 6.197, 11.139], [4.902, 11.663, 3.569], [12.198, 1.761, 12.329], [5.855, 6.805, 7.614], [8.53, 4.701, 1.791], [12.724, 6.265, 4.943], [9.815, 8.991, 12.712], [7.495, 7.407, 0.605], [9.144, 3.705, 10.962], [4.352, 9.085, 6.742], [6.807, 8.298, 9.963]]}}, "structure_relaxed_by_dft": {"cubic_cell_side_angstrom": 12.929, "positions_angstrom": {"Ge": [[2.095, 2.29, 3.347], [3.651, 1.736, 6.384], [9.279, 10.783, 6.894], [10.878, 7.872, 10.08], [5.853, 10.824, 8.345], [0.926, 11.838, 9.823], [11.028, 0.717, 6.093], [12.671, 8.62, 8.45], [7.265, 0.908, 11.909], [4.084, 5.117, 5.942], [0.056, 4.3, 1.725], [9.106, 0.582, 9.022], [10.365, 0.447, 0.835], [5.688, 2.398, 3.272], [2.836, 6.007, 12.712], [9.175, 2.163, 2.332], [3.157, 8.984, 2.546], [1.616, 6.959, 8.379], [0.313, 8.538, 0.552], [3.87, 6.652, 9.469]], "S": [[3.873, 1.744, 2.131], [9.581, 5.712, 3.791], [0.235, 1.9, 2.235], [1.913, 1.036, 5.173], [0.897, 1.075, 9.224], [7.163, 11.407, 6.525], [4.164, 8.481, 10.713], [7.301, 0.936, 2.763], [8.939, 1.353, 6.989], [2.574, 10.717, 3.805], [2.33, 4.464, 3.682], [10.541, 2.039, 10.076], [1.469, 4.112, 12.871], [11.267, 11.554, 1.807], [6.11, 4.531, 2.861], [10.481, 2.39, 4.289], [2.129, 6.646, 6.143], [11.912, 8.104, 6.382], [7.745, 3.042, 12.31], [7.006, 0.816, 9.694], [1.086, 7.559, 11.637], [3.696, 9.891, 0.571], [0.464, 4.998, 8.938], [2.914, 11.781, 10.807], [3.122, 3.524, 7.551], [3.945, 12.888, 7.735], [0.594, 10.672, 7.975], [8.759, 12.323, 12.552], [5.273, 0.244, 12.652], [3.62, 4.91, 10.755], [9.082, 7.448, 8.777], [10.473, 4.755, 7.204], [5.634, 2.2, 5.506], [7.082, 6.222, 11.364], [11.201, 7.654, 0.88], [12.263, 11.343, 11.29], [1.353, 7.683, 2.346], [4.748, 7.673, 3.293], [10.447, 11.596, 5.203], [9.886, 11.428, 8.999], [11.015, 3.786, 0.404]], "Sb": [[0.483, 11.287, 0.571], [8.941, 4.008, 5.464], [12.674, 3.599, 6.977], [9.473, 8.14, 6.486], [6.135, 9.292, 4.642], [5.739, 11.129, 1.14], [3.282, 1.102, 9.867], [11.74, 5.456, 10.978], [4.791, 11.727, 3.859], [12.092, 1.87, 12.27], [5.707, 6.794, 7.602], [8.378, 4.74, 1.876], [0.314, 5.499, 4.794], [9.993, 9.182, 12.288], [7.497, 7.946, 0.135], [8.962, 4.071, 10.239], [4.302, 9.18, 6.817], [6.584, 8.492, 10.36]]}}, "run_times": ["a learned potential's quench at 0.5 K/ps in LAMMPS, 4 melts to a run, 4 runs (400 atoms): 5,511 to 5,927 s each on 4 vCPUs (Intel Xeon).", "a learned potential's quench of 6 small cells in LAMMPS (79 atoms): 207 s on 4 vCPUs (Intel Xeon).", "r²SCAN-D3 relaxation, 6 runs (77 to 79 atoms): 144 to 258 s each on 16 vCPUs (AMD EPYC, Intel Xeon).", "r²SCAN-D3 single point, 6 runs (77 to 79 atoms): 7 to 22 s each on 16 vCPUs (AMD EPYC, Intel Xeon).", "HSE06 single point, 6 runs (77 to 79 atoms): 18 to 58 s each on 16 vCPUs (AMD EPYC, Intel Xeon)."]}